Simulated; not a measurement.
{"reaction": "SiCl3I + HI → SiCl2I2 + HCl", "what": "Protolysis in the gas: the I of HI takes the place of Cl on Si, and that leaves with its H.", "about": "One reaction of two uncharged molecules in the gas. The first is a precursor for atomic layer or chemical vapour deposition, a fragment of one or the product of its earlier exchanges, and the other a co-reactant, etchant, by-product or radical that it may meet. Such reactions run where doses overlap, and are only analogues of those on a surface. The reaction was listed by rule, so the same pair may react faster in another way, and its molecules may never have been made. Each is taken as a monomer, though some, such as BH3 and many of Al's, dimerise. Formulas show which atoms are joined, and no multiple bonds.", "method": {"program": "PySCF 2.15.1, in Gaussian basis sets with density fitting. Elements beyond Kr have scalar-relativistic core potentials, and lighter ones no relativity.", "search": "The learned potential OrbMol-v2 searched each molecule's shapes, conformers and spins. It sought the path from random guesses with the bonds half made, and by drawing the free molecules together, and followed each saddle down on both sides. Isomers of one complex are taken to interconvert freely.", "structures": "The lowest few forms of each molecule and the lowest path's saddles were relaxed in ωB97X-D3(BJ), in def2-TZVP with def2-SVP on C and H. So were that path's intermediates, and the reactants' complex and the deepest one where the potential binds them by over 34 kJ/mol, in one whole spin. That functional also gave the harmonic vibrations (by finite differences), the dipoles, the Mayer bond orders and the Hirshfeld charges, whose free atoms are spherical, spin-restricted Hartree–Fock ones.", "energies": "Single points on those structures in def2-TZVPD, with no counterpoise correction. ωB97M-V is the main method, and each molecule has the spin that is lowest in it. Open shells are unrestricted, and so is a singlet saddle, pair's complex or molecule with a partly filled d shell, where ωB97X-D3(BJ) finds that lower. Those states were tested for stability only in that functional, from which the others start. The d⁰ molecules of Cr, Ru and Os were tested too, unless a doubt says otherwise, but are taken as open shells only where all four functionals prefer that by 8 kJ/mol or more, since exact exchange favours it. Other singlet molecules are restricted and untested. r²SCAN has no exact exchange, and usually puts barriers too low. Spin–orbit coupling is left out, but for the levels of free O, OH and halogen atoms, which are from separate first-order PBE0 runs in our DFT code.", "CCSD(T)": "On restricted Hartree–Fock orbitals with a frozen core, in def2-TZVPP, plus MP2's change on going to def2-QZVPP. It isn't extrapolated to a complete basis. Transition metals' outer s and p shells, and the d shells of Ga to Br and In to I, are correlated in these valence bases with no counterpoise correction, which overbinds their saddles and complexes (by up to 26 kJ/mol, or 39%, in a few tests in MP2).", "thermal_terms": "Ideal gases at 1 bar, of rigid rotors with unscaled harmonic vibrations, each in one conformer. The entropy of modes under about 100 cm⁻¹ is damped by Grimme's formula. All the methods share these terms.", "rates": "Transition-state theory from the free reactants over each saddle, with Eckart's tunnelling. That is in series with their meeting, as hard spheres 5 Å across, and with the products' parting, by detailed balance with such a meeting (or for a single product, with its falling apart at kT/h). They're forward rates, in the limit of high pressure, with any complex in a steady state. An error of 10 kJ/mol changes one eightfold at 300 °C. The shared entropies' error can be tenfold too, and isn't in the spread."}, "known_errors": ["Against measurements on small molecules, ωB97M-V missed three of our five marks. Its reaction enthalpies are off by 7 kJ/mol on average (8%) in 27 cases with no transition metal, which passed, and by 20 (24%) in 14 with one, which missed. Its 16 rates of abstraction are off threefold on average, which passed. Its 12 other rates are off twentyfold, and their changes between like cases by 106%, which missed. The worst are its only two of transition metals: Ti(NMe2)4 with NH3 is ten million times too slow, for no known reason, and Fe(CO)4 with H2, which changes spin, 20,000 times too fast. Its 20 activation energies are off by 7 kJ/mol (42%), which missed. In that order CCSD(T), which lacks that Ti case, is off by 6%, 16%, elevenfold, eightfold and 21%. Four more cases have no calculated rate. Nearly all the rates are of silanes and germanes, and none is of Mo, W, Ru, Rh or Ir, nor of an exchange between centres, a silylation, an addition to an oxo or a transfer of O.", "In 47 random cases with a rate, most of them small, a separate search from other random starts gave one over ten times higher in 1 (2%), by 300,000 times, and over ten times lower in 2.", "DFT refines only the potential's lowest saddle for a stage, unless that fails. "], "molecules": {"SiCl3I": {"spin": "singlet", "reacting_bonds": ["Si–Cl 2.02 Å, order 1.25"], "charges_e": ["Si +0.29"], "dipole_D": 0.48, "symmetry_number": 3}, "HI": {"spin": "singlet", "reacting_bonds": ["H–I 1.61 Å, order 0.99"], "dipole_D": 0.51, "symmetry_number": 1}, "SiCl2I2": {"spin": "singlet", "reacting_bonds": ["Si–I 2.39 Å, order 1.23"], "charges_e": ["Si +0.24"], "dipole_D": 0.53, "symmetry_number": 2}, "HCl": {"spin": "singlet", "reacting_bonds": ["H–Cl 1.28 Å, order 0.99"], "dipole_D": 1.26, "symmetry_number": 1}}, "reaction_enthalpy_at_298_K_kJ_mol": {"ωB97M-V": 20.0, "PW6B95-D3(BJ)": 15.2, "PBE0-D3(BJ)": 13.2, "r²SCAN-D4": 19.2, "CCSD(T)": 15.4, "range": "6.8 kJ/mol, 41% of their mean size", "signs": "agree"}, "of_which_zero_point_kJ_mol": 1.6, "reaction_entropy_at_298_K_J_mol_K": 1.6, "ωB97M-V_reaction_free_energy_at_1_bar_kJ_mol": {"100 °C": 19.6, "200 °C": 19.7, "300 °C": 19.9, "400 °C": 20.1}, "paths": [{"whole_spin": "singlet", "tries": 192, "path": "The lowest found. A lower one may exist.", "stages": [{"saddle_between": "the reactants' complex and the products' complex, by descents in DFT", "imaginary_mode_cm-1": "405i", "enthalpy_over_the_free_reactants_at_298_K_kJ_mol": {"ωB97M-V": 179.7, "PW6B95-D3(BJ)": 164.1, "PBE0-D3(BJ)": 153.4, "r²SCAN-D4": 157.9, "CCSD(T)": 179.9, "range": "26.5 kJ/mol, 16% of their mean size", "signs": "agree"}, "of_which_zero_point_kJ_mol": -0.5, "entropy_at_298_K_J_mol_K": -139.2, "parting": ["Si–Cl 2.32 Å, order 0.70", "H–I 2.03 Å, order 0.34"], "forming": ["Si–I 2.74 Å, order 0.71", "H–Cl 1.42 Å, order 0.63"], "charge_on_the_first_reactants_atoms_e": 0.03, "structure_Å": "Cl 0.00 0.00 0.00; Si -1.34 -0.95 1.29; Cl -3.07 -0.39 0.36; Cl -0.35 -2.92 0.59; I -0.63 0.11 3.33; I -2.74 -2.82 2.72; H -1.29 -3.51 1.49"}]}], "rates": {"°C": [100, 200, 300, 400], "log10_rate_constant_cm3_per_molecule_and_s": {"ωB97M-V": [-38.9, -33.4, -29.9, -27.3], "PW6B95-D3(BJ)": [-36.7, -31.7, -28.4, -26.1], "PBE0-D3(BJ)": [-35.2, -30.5, -27.5, -25.3], "r²SCAN-D4": [-35.8, -31.0, -27.9, -25.6], "CCSD(T)": [-38.9, -33.4, -29.9, -27.3], "range": [3.7, 2.9, 2.4, 2.0]}, "ωB97M-V_log10_chance_per_collision": [-29.2, -23.9, -20.3, -17.8], "ωB97M-V_limited_at_300_°C_by": "a saddle", "ωB97M-V_tunnelling_factor_at_the_highest_saddle": [1.1, 1.1, 1.0, 1.0]}, "run_times": ["search over shapes, conformers and spins, with the learned potential OrbMol-v2, 4 runs (2 to 5 atoms): 7 to 14 s each on 4 vCPUs (AMD EPYC, Intel Xeon).", "ωB97X-D3(BJ) relaxations and vibrations, and single points in four functionals, in PySCF, 2 runs (5 atoms): 157 to 431 s each on 8 vCPUs (AMD EPYC).", "ωB97X-D3(BJ) relaxations and vibrations, and single points in four functionals, in PySCF, 2 runs (2 atoms): 8 to 11 s each on 4 vCPUs (AMD EPYC).", "search for a reaction's path, with the learned potential OrbMol-v2, 2 runs (7 atoms): 126 to 149 s each on 16 vCPUs (AMD EPYC).", "ωB97X-D3(BJ) saddle search and vibrations, and single points in four functionals, in PySCF (7 atoms): 2,114 s on 8 vCPUs (AMD EPYC).", "CCSD(T) in a triple-zeta basis, and MP2 in that and a quadruple-zeta one, in PySCF (7 atoms): 857 s on 16 vCPUs (AMD EPYC).", "CCSD(T) in a triple-zeta basis, and MP2 in that and a quadruple-zeta one, in PySCF, 2 runs (5 atoms): 537 to 635 s each on 8 vCPUs (AMD EPYC).", "CCSD(T) in a triple-zeta basis, and MP2 in that and a quadruple-zeta one, in PySCF, 2 runs (2 atoms): 4 to 5 s each on 4 vCPUs (AMD EPYC)."]}